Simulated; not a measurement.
{"title": "Diffusion of Sn through hexagonal NbN, as an interstitial", "series": ["Guests in hexagonal NbN, between the sites", "Sn in conducting nitrides, between the sites"], "method": "Plane-wave PAW DFT in our DFT code, in a neutral periodic cell of the ideal crystal, of fixed size, at 0 K, with no zero-point energy or spin–orbit coupling. The learned potentials PET-MAD-S 1.6 and PET-OMat-S 1.0 proposed starting structures, and give none of the values. r²SCAN relaxed them with quicker settings: a 2×2×2 k-mesh, a smearing of 0.2 eV, coarser grids, larger cores for a host's late metals, and plane waves that fade out around 390 eV. r²SCAN's energies are single points at those structures, on a 6×6×6 mesh (interpolated from a coarser one) with that cutoff at 510 eV and a search for lower electronic and magnetic states, and are extrapolated from a smearing of 0.1 eV to none. PBEsol, RPBE and optB86b-vdW gave single points on the coarse mesh, with spin only where r²SCAN has moments and with those structures stretched to each one's own lattice, and take r²SCAN's correction for the mesh.", "search": "As the barrier was high, each potential led a search of its own. In the one that is kept, the potential found 19 forms and tried 235 paths between them. Over both, r²SCAN made 127 relaxations, screened the saddles that could matter by single points, and made 117 climbing-image elastic bands, from bent starts. No saddle's vibrations were calculated. The search lets the guest push out a host atom that stays near, but adds no other defect to the ideal crystal. This is diffusion through the perfect lattice, while in a real film grain boundaries are often much faster.", "definitions": "The migration barrier is the highest saddle of the lowest path found on which the guest can travel without end, over the defect's lowest form. The highest saddle over the guest's own element is the solution energy plus the barrier. The guest comes from white (β) Sn. A relaxation volume is by how much the defect would swell the crystal at a fixed shape (which the bulk modulus also assumes), and directions are on the conventional cell's three axes.", "known_errors": "Interstitials' barriers in compounds haven't been checked against measurements. In tests, a final mesh 1.6 times as dense moved 9 barriers by 0.01 eV on average (0.4% of their size, and 0.03 eV at most), and 21 vacancies' formation energies by 0.03 eV on average (1.4% of their size, and 0.13 eV at most). Cells of twice the size moved 14 barriers by 0.09 eV on average (3.0% of their size, and 0.39 eV at most), and 12 vacancies' formation energies by 0.07 eV on average (2.3% of their size, and 0.29 eV at most). VASP in our DFT code's place moved 7 barriers by 0.01 eV on average (0.3% of their size, and 0.02 eV at most), and 4 vacancies' formation energies by 0.01 eV on average (0.3% of their size, and 0.02 eV at most). The search can miss a lower path or form. Of 53 routes that a test searched again, twice as hard and with other potentials, 4 ended with a saddle or a resting form over 0.1 eV lower, and 2 with one that much higher, by up to 23% of the barrier. ", "host": {"name": "hexagonal NbN", "structure": "WC type", "space_group": "P-6m2 (187)", "r²SCAN lattice constants, Å": [2.953, 2.953, 2.876], "r²SCAN bulk modulus, GPa": 332, "supercell": "128 sites, at least 11.5 Å from their images", "formation energy, eV per atom": {"r²SCAN": -1.33, "PBEsol": -1.33, "RPBE": -0.95, "optB86b-vdW": -1.34}, "r²SCAN mean Bader charges, e": {"Nb": 1.59, "N": -1.59}, "r²SCAN chemical potentials, in eV from the pure elements'": {"Nb-rich": {"Nb": 0.0, "N": -2.66}, "N-rich": {"Nb": -2.66, "N": 0.0}}}, "values": {"migration barrier, eV": {"r²SCAN": 3.27, "PBEsol": 3.14, "RPBE": 2.96, "optB86b-vdW": 3.24}, "solution energy, eV": {"r²SCAN": 14.04, "PBEsol": 13.81, "RPBE": 13.29, "optB86b-vdW": 13.66}, "highest saddle over the guest's own element, eV": {"r²SCAN": 17.3, "PBEsol": 16.95, "RPBE": 16.25, "optB86b-vdW": 16.9}, "directions": "That barrier is for travel within the (0 0 1) plane or any equivalent.", "migration barrier in all three dimensions (an upper bound), eV": {"r²SCAN": 3.5, "PBEsol": 3.39, "RPBE": 3.29, "optB86b-vdW": 3.36}, "with the guest never resting on a host atom's site": {"lowest such form over the lowest of all, eV": {"r²SCAN": 0.55, "PBEsol": 0.59, "RPBE": 0.52, "optB86b-vdW": 0.68}, "migration barrier from that form, eV": {"r²SCAN": 3.01, "PBEsol": 2.89, "RPBE": 2.85, "optB86b-vdW": 2.81}}, "agreement": "r²SCAN, PBEsol, RPBE and optB86b-vdW put the migration barrier from 2.96 to 3.27 eV, a spread of 9% of r²SCAN's value."}, "rates": {"about": "Each is log₁₀ of a rate in s⁻¹, as ν exp(−E/kT) with that functional's energy. ν is 12 THz, the frequency in a sine-shaped well of the limiting hop's r²SCAN height, length and mass. That leaves out the entropy and the number of equivalent hops, which can add two or more decades, and an error of 0.1 eV is 0.75 decades at 400 °C.", "one interstitial's passages over the highest saddle": {"100 °C": {"r²SCAN": -31.0, "PBEsol": -29.3, "RPBE": -26.9, "optB86b-vdW": -30.6}, "400 °C": {"r²SCAN": -11.4, "PBEsol": -10.4, "RPBE": -9.1, "optB86b-vdW": -11.1}, "800 °C": {"r²SCAN": -2.3, "PBEsol": -1.7, "RPBE": -0.8, "optB86b-vdW": -2.1}}}, "the lowest form, in r²SCAN": {"form": "The guest is on a site of N, 0.04 Å from its centre. An atom of N (2.0 Å from the guest) lies off the sites, 1.91 Å from an atom of Nb.", "guest's nearest atoms' distances, Å": {"N": [2.01], "Nb": [2.47, 2.47, 2.47, 2.47, 2.52, 2.52]}, "guest's Bader charge, e": -0.1, "guest's Bader volume, Å³": 15.3, "guest's moment, μB": 0.0, "relaxation volume, Å³": 30.2, "atoms around the guest (x y z from it, Å)": "N 1.30 -0.75 1.35; Nb -1.66 0.96 -1.55; Nb 1.62 0.97 -1.59; Nb -0.03 -1.89 -1.59; Nb -1.66 0.96 1.56; Nb 1.66 1.11 1.54; Nb -0.13 -2.00 1.54; N -0.02 0.01 -2.96; N -1.54 2.60 0.00; N -3.02 0.04 0.00; N 1.50 2.64 -0.04; N -1.54 -2.62 -0.04; N -0.17 0.10 3.04; N 3.05 0.09 -0.13; N 1.45 -2.69 -0.13"}, "the highest saddle, in r²SCAN": {"on a hop in which": "an atom of N moves 0.68 Å and an atom of N moves 0.68 Å", "guest's nearest atoms' distances, Å": {"N": [2.0, 2.08, 2.1], "Nb": [2.39, 2.41, 2.48, 2.53, 2.55, 2.55]}, "guest's Bader charge, e": 0.39, "guest's Bader volume, Å³": 13.1, "guest's moment, μB": 0.0, "relaxation volume, Å³": 30.0, "atoms around the guest (x y z from it, Å)": "N 0.65 -1.89 -0.14; N -1.52 1.42 0.11; N 1.78 1.12 -0.03; Nb -1.69 -0.57 1.60; Nb -1.53 -0.83 -1.67; Nb 1.83 -0.75 1.50; Nb 1.81 -0.77 -1.58; Nb 0.13 2.04 -1.53; Nb 0.13 2.06 1.50; N -2.88 -1.51 -0.05; N 0.14 -1.53 2.87; N 0.14 -1.57 -2.96; N -1.37 1.04 -2.93; N -1.38 1.11 2.92; N 1.63 1.05 2.86"}, "path": {"about": "Energies here are r²SCAN's with the quicker settings, over form A, which is the lowest with the final ones. These hops can be repeated without end, and each round advances the guest by 2.56 Å along [1 2 0] on average.", "forms": {"A": {"energy, eV": 0.0, "form": "The guest is on a site of N, 0.04 Å from its centre. An atom of N (2.0 Å from the guest) lies off the sites, 1.91 Å from an atom of Nb."}, "B": {"energy, eV": 0.84, "form": "The guest is on a site of N, 0.07 Å from its centre. Empty or shared site: N (2.8 Å from the guest). An atom of N (2.9 Å from the guest) lies off the sites, 1.34 Å from an atom of N. An atom of N (2.9 Å from the guest) lies off the sites, 1.34 Å from an atom of N."}, "C": {"energy, eV": 2.91, "form": "The guest lies off the sites, 1.32 Å from the nearest. Empty or shared site: N (1.3 Å from the guest). An atom of N lies off the sites, 1.94 Å from the guest."}}, "hops": [{"from": "A", "to": "B", "in which": "an atom of N moves 1.72 Å", "top, eV": null, "note": "Its top wasn't converged in DFT, but was judged to lie below the highest."}, {"from": "B", "to": "A", "in which": "an atom of N moves 1.72 Å", "top, eV": null, "note": "Its top wasn't converged in DFT, but was judged to lie below the highest."}, {"from": "A", "to": "C", "in which": "an atom of N moves 1.51 Å and the guest moves 1.33 Å", "top, eV": null, "note": "Its top wasn't converged in DFT, but was judged to lie below the highest."}, {"from": "C", "to": "C", "in which": "an atom of N moves 0.68 Å and an atom of N moves 0.68 Å", "top, eV": 3.28}, {"from": "C", "to": "A", "in which": "an atom of N moves 1.51 Å and the guest moves 1.33 Å", "top, eV": null, "note": "Its top wasn't converged in DFT, but was judged to lie below the highest."}]}, "run_times": ["r²SCAN relaxation of the perfect supercell, in our DFT code (128 atoms): 78 s on 16 vCPUs (AMD EPYC).", "r²SCAN single points at the full cutoff, on the fine mesh with a search for lower electronic states, and on the coarse mesh, in our DFT code (128 atoms): 542 s on 16 vCPUs (AMD EPYC).", "single points in PBEsol, RPBE, optB86b-vdW, in our DFT code (128 atoms): 111 s on 8 vCPUs (AMD EPYC).", "relaxations of a reference crystal or molecule in each functional, in our DFT code, 8 runs (1 to 4 atoms): 7 to 29 s each on 8 vCPUs (AMD EPYC).", "a search for forms and paths with the learned potential PET-OMat-S 1.0, which only proposes structures (129 atoms): 3,232 s on 8 vCPUs (AMD EPYC).", "a stretch of the search for the lowest path, which is many r²SCAN relaxations and elastic bands, in our DFT code, 2 runs (129 atoms): 1,997 to 2,053 s each on one H100.", "a search for forms and paths with the learned potential PET-MAD-S 1.6, which only proposes structures (129 atoms): 8,514 s on 8 vCPUs (AMD EPYC).", "r²SCAN single points at the full cutoff, on the fine mesh with a search for lower electronic states, and on the coarse mesh, in our DFT code, 9 runs (129 atoms): 31 to 36 s each on one H100.", "single points in PBEsol, RPBE, optB86b-vdW, in our DFT code (129 atoms): 54 s on one H100."]}